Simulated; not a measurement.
{"series": "Adsorption of the compounds MH4 on bare NiSi(010), in the setting Pnma, whose b is the shortest axis", "what_changes": "the central atom M", "about": "These values are gathered from the members' own records, and the series may have further members that aren't given here. A pair of members is compared in the methods that have both. The methods disagree on it if two put it in opposite orders, each by more than any stated margin, and it's otherwise too close to tell if one is within that margin. Signs are counted likewise. A percentage is null where the mean size is within the margin. Agreement between methods doesn't show that they're right.", "quantities": [{"quantity": "adsorption energy, in eV", "methods_and_checks": ["Plane-wave PAW DFT, with one adsorbate in a periodic slab's cell. A learned potential proposed the poses, r²SCAN+rVV10 relaxed the best, and the other functionals took its lowest structure, which they relaxed again on metals and left as it was elsewhere, so another form may be lower in them. Each value is for the lowest structure found in which the adsorbate stays whole, counted from the clean slab and the free adsorbate, and is negative for binding. A member that reacted in every start, or in effect in its lowest structure, is missing. Reactions weren't searched for and no barrier was calculated, so a member with no remark on a lower product may be only metastable too. Members can also differ in their cell, as each one's coverage shows, and unlike surfaces in their slab's thickness and in how fully they're ended."], "members": [{"member": "CH4", "note": "0.9 per nm²; no bond to the surface; counted from a metastable form of the clean slab; its class is unchecked against measurements", "r²SCAN+rVV10": -0.19, "rev-vdW-DF2": -0.12, "vdW-DF2": -0.13}, {"member": "SiH4", "note": "0.9 per nm²; Si bonded to the surface's Ni at 2.32 Å; counted from a metastable form of the clean slab; the search also met a lower product of a reaction, at -1.75 eV in r²SCAN+rVV10; its class is unchecked against measurements", "r²SCAN+rVV10": -0.95, "rev-vdW-DF2": -0.8, "vdW-DF2": 0.09, "RPBE": -0.2}, {"member": "GeH4", "note": "0.9 per nm²; Ge bonded to the surface's Ni at 2.35 Å, with 2 Ge–H bonds much stretched; counted from a metastable form of the clean slab; the search also met a lower product of a reaction, at -1.79 eV in r²SCAN+rVV10; its class is unchecked against measurements; its own record has a doubt", "r²SCAN+rVV10": -0.83, "rev-vdW-DF2": -0.71, "vdW-DF2": 0.07, "RPBE": -0.11}], "agreement": {"margin": 0.05, "all methods": {"on_each_member's_sign": {"agree": 1, "disagree": 2}, "on_each_pair's_order": {"agree": 0, "disagree": 2, "too_close_to_tell": 1}}, "rev-vdW-DF2 against r²SCAN+rVV10": {"on_each_member's_sign": {"agree": 3, "disagree": 0}, "on_each_pair's_order": {"agree": 3, "disagree": 0}, "mean_difference": 0.113, "mean_absolute_difference_as_percent_of_the_mean_size": 17.3, "mean_absolute_difference_in_changes_between_members_as_percent_of_their_mean_size": 10.5}, "vdW-DF2 against r²SCAN+rVV10": {"on_each_member's_sign": {"agree": 1, "disagree": 2}, "on_each_pair's_order": {"agree": 0, "disagree": 2, "too_close_to_tell": 1}, "mean_difference": 0.667, "mean_absolute_difference_as_percent_of_the_mean_size": 101.5, "mean_absolute_difference_in_changes_between_members_as_percent_of_their_mean_size": 128.9}, "RPBE against r²SCAN+rVV10": {"on_each_member's_sign": {"agree": 2, "disagree": 0}, "on_each_pair's_order": {"agree": 1, "disagree": 0}, "mean_difference": 0.735, "mean_absolute_difference_as_percent_of_the_mean_size": 82.6, "mean_absolute_difference_in_changes_between_members_as_percent_of_their_mean_size": 25.0}}}]}